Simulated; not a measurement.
{"formula": "Pd3Pt3Ge2", "space_group": "Pmmm", "property": "Bader charges", "method": {"name": "r²SCAN, with Bader's analysis of the density", "program": "our DFT code", "known_error": "In our tests on over 100 crystals, our DFT code's and VASP's mean charges of an element differed by 0.01 e in the median, and by about 0.3 e at most, in perchlorates, where our DFT code's match a calculation with all the electrons."}, "notes": ["Sites are numbered by element in the order of the structure's list, and are given only where an element's atoms differ by 0.05 e or more.", "A Bader charge is not an oxidation state: in a salt it's usually smaller, and in an alloy it also counts how the atoms share the space.", "Our own script averages the atoms' charges, and gives any maximum of the density on a bond between two like atoms of a non-metal or metalloid to those atoms.", "Electrons between the atoms, as in an electride, count as an atom's unless the density has a maximum there.", "The values leave out spin–orbit coupling."], "values": {"mean_charges_e": {"Pd": -0.06, "Pt": -0.39, "Ge": 0.68}, "charges_of_unlike_sites_e": {"Pt1": -0.35, "Pt2": -0.46, "Pt3": -0.36}, "mean_basin_volumes_Å3": {"Pd": 14.5, "Pt": 17.0, "Ge": 12.6}}, "structure": {"cell": {"a": 3.91, "b": 3.945, "c": 7.762}, "sites": [["Pd", "1a", 0, 0, 0], ["Pd", "2s", 0.5, 0, 0.2494], ["Pt", "1c", 0, 0, 0.5], ["Pt", "1f", 0.5, 0.5, 0], ["Pt", "1h", 0.5, 0.5, 0.5], ["Ge", "2r", 0, 0.5, 0.2479]], "relaxed_in": "r²SCAN", "starting_structure": "a guess, made by putting other elements into another crystal's structure, and relaxing or resizing it with learned potentials"}, "ground_state": {"method": "r²SCAN", "program": "our DFT code", "energy_above_hull_meV_per_atom": 88, "magnetic_order": "none"}, "run_times": {"this_property": ["Our DFT code, r²SCAN single point with Bader charges (8 atoms, 800 k-points): 49 s on 4 vCPUs (Intel Xeon)."]}}